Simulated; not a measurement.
{"property": "nucleation of a metal on a surface: a small cluster, flat against heaped", "metal": "Sb", "atoms": 6, "substrate": "Ru(0001), with a quarter layer of O in hcp hollows (2×2)", "series": ["Sb clusters on Ru(0001), with a quarter layer of O in hcp hollows (2×2), by the number of atoms", "Clusters of 6 atoms on Ru(0001), with a quarter layer of O in hcp hollows (2×2), by the metal", "Clusters of 6 Sb atoms, by the substrate"], "slab": "The slab was cut from the bulk crystal, with 4 atomic layers. The lowest 2 are held at the bulk's places. Its cell has 68 atoms.", "method": "Plane-wave PAW DFT, with a dipole correction, a 3×3 k-mesh and 0.15 eV of Gaussian smearing, from which the energies are extrapolated to none. r²SCAN+rVV10 (cutoff 570 eV) chose the structures. RPBE (510 eV) and PBEsol (510 eV) relaxed those again wherever they give a value, with no wider search. All are on r²SCAN+rVV10's lattice. In the DFT code each final energy had a search for lower electronic states with collinear spins, which doesn't try every magnetic order. There is no spin–orbit, zero-point or thermal term, and no vibrations were calculated. The free atom is in each method's lowest state, which needn't be the real atom's.", "search": "The learned potentials PET-MAD-S v1.6.0 and PET-OMat-S v1.0.0 (with D3) and a third one relaxed 530 random, grown and altered starts, and any that split or came within 4.3 Å of its periodic image was dropped. r²SCAN+rVV10 at 450 eV on a 2×2 k-mesh shifted off Γ began to relax 15 of their low structures, and went on with 7, of which 5 had the full settings. A potential also chose some of the relaxations' steps, but every structure here ends on DFT's own forces (at most 0.06 eV/Å, or 0.08 in the other relaxed methods).", "definitions": "A cluster is heaped if an atom sits on top of others, or stands over 1.2 Å above one and clearly further from the slab, so an upright one counts. Any other is called flat, and can be tilted, puckered or even three-dimensional. Either may be a saddle. One under which a bond of the slab has parted counts apart, as reacted. Reactions, alloying and defects weren't searched for. But for their difference, the energies are of the lower of flat and heaped, and a positive binding is a gain.", "known_errors": "This method missed our own marks against measurements. In r²SCAN+rVV10, dimers' binding on metals had a median error of 47% (0.09 eV; always guessing the measured median gives 34%), too strong in 6 of 14, with the right sign in 10 of 11 changes over 0.1 eV. Lone atoms' binding, nearly all on metals, had a median error of 26% (0.53 eV; always guessing the measured median gives 15%), too strong in 21 of 26, with the right sign in 48 of 62 changes over 0.1 eV. Whether the flat cluster of six is the lower gave the observed wetting in 50 of 59 pairs, and wrongly said 'wets' in 9 and 'does not wet' in 0, while guessing that metals alone are wetted gets 50. No nitride, silica or passivated face was among these. A search of twice the effort from another seed, on 25 random pairs of this sort, ended over 0.1 eV lower for 8 of 129 structures and as much higher for 1 (by at most 1.2 eV, or 11% of that one's binding against free atoms). It found 6 forms that the first hadn't, and missed 3. With a denser mesh (and a metal one layer thicker) or a wider sheet, the binding per atom of 12 clusters of four against free atoms moved by at most 0.09 eV (2%). Heaped less flat moved by at most 0.11 eV (10% of its mean size), but for one case whose new search missed the lowest heap, by 2.0 eV.", "doubts": ["Some of these results are doubtful; see the notes after them."], "note": "Its flat form's atoms differ in height by 1.0 Å, so that form isn't a level layer.", "structures_in_r²SCAN+rVV10": {"surface_cell_ang": [[10.79, 0.0], [-5.39, 9.34]], "flat": {"shape": "three-dimensional", "raised_atoms": 0, "distances_between_neighbours_ang": [2.91, 2.93, 2.96, 3.15, 3.34, 3.43], "each_atom's_nearest_in_the_slab_ang": ["Ru 2.65, Ru 2.67, Ru 2.71, O 2.83", "O 2.12", "Ru 2.61, Ru 2.64, Ru 2.83", "Ru 2.66, Ru 2.69, Ru 2.71, O 2.82", "Ru 2.62", "Ru 2.66, Ru 2.74, Ru 2.78"], "heights_over_the_clean_slab's_highest_atom_but_H_ang": [1.08, 2.12, 1.1, 1.09, 1.36, 1.15], "largest_move_of_a_slab_atom_but_H_ang": 0.18, "bader_charge_e": 1.52, "atoms'_Hirshfeld_moments_muB": [0.0, 0.0, 0.0, 0.0, 0.0, 0.0], "moment_of_the_cell_muB": 0.0, "work_function_eV": 4.39, "binding_within_the_cluster_lifted_off_and_frozen_eV": 7.65, "binding_of_that_frozen_cluster_to_the_slab_eV": 13.57, "distance_to_its_periodic_image_ang": 5.0, "atoms_from_its_middle_ang": ["Sb 1.57 2.71 -0.24", "Sb -0.38 -0.23 0.80", "Sb -2.95 -1.27 -0.22", "Sb -1.57 2.72 -0.23", "Sb 0.53 -2.89 0.05", "Sb 2.80 -1.05 -0.17"], "nearest_slab_atoms_ang": ["O -0.02 0.22 -1.24", "Ru -4.02 -0.39 -2.44", "Ru 0.00 -2.72 -2.51", "Ru -2.69 -2.69 -2.43", "Ru 2.71 1.93 -2.50", "Ru -2.70 1.93 -2.50", "Ru 4.02 -0.42 -2.45", "Ru 1.31 4.26 -2.39", "Ru -1.28 4.26 -2.41", "Ru 0.00 1.98 -2.31", "Ru 1.44 -0.45 -2.47", "Ru 2.71 -2.67 -2.43", "O -2.75 5.04 -1.29", "Ru -1.45 -0.47 -2.47", "O 2.81 5.04 -1.27", "O 5.37 0.50 -1.30"]}, "heaped": {"shape": "three-dimensional", "raised_atoms": 1, "distances_between_neighbours_ang": [3.01, 3.02, 3.04, 3.05, 3.07, 3.1, 3.18, 3.22, 3.32], "each_atom's_nearest_in_the_slab_ang": ["O 2.50", "Ru 2.66, Ru 2.75, O 2.81, Ru 2.91", "Ru 2.68, Ru 2.73, Ru 2.78, O 2.85", "Ru 2.63, Ru 2.87, Ru 2.88, O 3.02", "Ru 2.69, Ru 2.80, Ru 2.82, O 2.82, O 3.08", "Ru 2.66, Ru 2.66, O 2.97"], "heights_over_the_clean_slab's_highest_atom_but_H_ang": [2.5, 1.18, 1.15, 1.15, 1.18, 1.14], "largest_move_of_a_slab_atom_but_H_ang": 0.14, "bader_charge_e": 1.41, "atoms'_Hirshfeld_moments_muB": [0.0, 0.0, 0.0, 0.0, 0.0, 0.0], "moment_of_the_cell_muB": 0.0, "work_function_eV": 4.52, "binding_within_the_cluster_lifted_off_and_frozen_eV": 9.6, "binding_of_that_frozen_cluster_to_the_slab_eV": 11.43, "distance_to_its_periodic_image_ang": 5.2, "atoms_from_its_middle_ang": ["Sb 0.18 0.37 1.11", "Sb 1.75 -2.11 -0.20", "Sb -1.30 -2.29 -0.23", "Sb 2.89 0.67 -0.23", "Sb -2.72 0.47 -0.20", "Sb -0.80 2.88 -0.24"], "nearest_slab_atoms_ang": ["O 0.12 0.29 -1.39", "Ru 2.80 1.83 -2.60", "Ru 2.84 -2.82 -2.52", "Ru 0.13 1.90 -2.54", "Ru -1.19 4.17 -2.54", "Ru -2.63 -2.83 -2.50", "Ru -2.57 1.84 -2.51", "Ru 0.12 -2.85 -2.50", "Ru 1.54 -0.55 -2.46", "Ru -1.33 -0.57 -2.42", "Ru -3.91 -0.57 -2.51", "O 2.74 -4.47 -1.36", "O -5.29 0.30 -1.34", "O -2.62 -4.55 -1.35", "Ru 4.13 -0.57 -2.51"]}}, "lone_adatom": {"binding_against_the_free_atom_eV": {"r²SCAN+rVV10": 4.13, "RPBE": 3.32, "PBEsol": 4.39}, "in_r²SCAN+rVV10": {"each_atom's_nearest_in_the_slab_ang": ["Ru 2.62, Ru 2.62, Ru 2.62"], "heights_over_the_clean_slab's_highest_atom_but_H_ang": [1.05], "largest_move_of_a_slab_atom_but_H_ang": 0.11, "bader_charge_e": 0.33, "atoms'_Hirshfeld_moments_muB": [0.0], "moment_of_the_cell_muB": 0.0, "work_function_eV": 5.06}}, "free_atom's_unpaired_electrons": {"r²SCAN+rVV10": 3.0, "RPBE": 3.0, "PBEsol": 3.0}, "clean_slab_in_r²SCAN+rVV10": {"work_function_eV": 5.3}, "other_runs": "Those of the lone adatom, the clean slab and the other references are in this pair's record of two atoms, and each smaller cluster's in its own.", "notes_on_the_results": {"doubts": ["With 6 Sb, a flat structure that was about 1.2 eV lower on the rough settings didn't keep that form as it was relaxed further. So the flat one that is left lies high, and the energies that would rest on it are left out.", "With 6 Sb a learned potential gave a lower structure that came too near its periodic image, such as an endless chain, so a larger cell may hold a lower and longer shape.", "With 2 Sb a reacted structure lies lower in r²SCAN+rVV10, so the intact ones that the energies use are only metastable.", "The clean slab is magnetic in r²SCAN+rVV10, which may be an artefact, and the energies there include whatever of that magnetism the metal quenches."]}, "run_times": ["relaxations with a learned potential, and not DFT, 5 runs (74 atoms): 1 to 12 s each on one shared H100.", "search for a cluster's structures on the learned potential PET-MAD-S v1.6.0 (74 atoms): 519 s on 8 vCPUs (AMD EPYC).", "search for a cluster's structures on the learned potential PET-OMat-S v1.0.0 (74 atoms): 426 s on 8 vCPUs (AMD EPYC).", "r²SCAN+rVV10 points of a first look at a cluster, in the DFT code, 6 runs (74 atoms): 83 to 287 s each on 8 vCPUs (AMD EPYC, AMD EPYC 9755, Intel Xeon).", "r²SCAN+rVV10 points of a first look at a cluster (first steps chosen on PET-MAD-S v1.6.0, corrected to them), in the DFT code, 5 runs (74 atoms): 93 to 102 s each on 8 vCPUs (AMD EPYC, AMD EPYC 9755).", "r²SCAN+rVV10 points of a first look at a cluster (first steps chosen on PET-OMat-S v1.0.0, corrected to them), in the DFT code, 4 runs (74 atoms): 102 to 170 s each on 8 vCPUs (AMD EPYC, AMD EPYC 9755, Intel Xeon).", "r²SCAN+rVV10 points that relax a cluster (first steps chosen on PET-MAD-S v1.6.0, corrected to them), in the DFT code (74 atoms): 139 s on 8 vCPUs (Intel Xeon).", "r²SCAN+rVV10 points that relax a cluster, with the search for lower states, in the DFT code, 3 runs (74 atoms): 1,970 to 5,234 s each on 16 vCPUs (AMD EPYC).", "r²SCAN+rVV10 points that relax a cluster, with the search for lower states (first steps chosen on PET-MAD-S v1.6.0, corrected to them), in the DFT code (74 atoms): 4,027 s on 16 vCPUs (Intel Xeon).", "r²SCAN+rVV10 points that relax a cluster, with the search for lower states (first steps chosen on PET-OMat-S v1.0.0, corrected to them), in the DFT code (74 atoms): 5,489 s on 16 vCPUs (Intel Xeon).", "RPBE points that relax a cluster, with the search for lower states, in the DFT code (74 atoms): 527 s on 16 vCPUs (AMD EPYC).", "PBEsol points that relax a cluster, with the search for lower states, in the DFT code (74 atoms): 370 s on 16 vCPUs (AMD EPYC).", "r²SCAN+rVV10 single points of a cluster lifted off its slab, with the search for lower states, in the DFT code, 2 runs (6 atoms): 399 to 484 s each on 8 vCPUs (AMD EPYC 9755).", "RPBE points that relax a cluster, with the search for lower states (first steps chosen on PET-MAD-S v1.6.0, corrected to them), in the DFT code (74 atoms): 515 s on 16 vCPUs (AMD EPYC).", "PBEsol points that relax a cluster, with the search for lower states (first steps chosen on PET-MAD-S v1.6.0, corrected to them), in the DFT code (74 atoms): 309 s on 16 vCPUs (AMD EPYC)."]}